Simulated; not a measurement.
{"material": "P6₃/mmc PdTe(10-10) on P6₃/mmc BaAgP(10-10)", "family": "metals on semiconductors and insulators", "design": {"substrate": "BaAgP", "film": "PdTe", "fit": 1}, "method": "One abrupt interface between two stoichiometric slabs in vacuum, at 0 K, with the film strained to the substrate. Indices are on the axes of each space group's standard setting. Each crystal was relaxed beforehand in r²SCAN+rVV10 in VASP. The learned potential PET-MAD ranked its faces and endings, and with D3 chose the arrangement, and but for magnetic metals and some other magnets set the film's thinning and inner displacements and each slab's far face, which DFT holds as they are. r²SCAN+rVV10 in our DFT code (PAW, 480 eV, dipole correction) relaxed up to 6 Å on each side of the interface, and the same atoms of each slab alone, for up to three pairs of endings. The values are those of the pair with the highest work of separation less the cost of its two cuts, which is the potential's less what the bare slabs gain in DFT. Band edges are those of the unstrained bulk crystals in HSE06, plus any spin–orbit shift from r²SCAN in VASP, lined up by the atoms' potentials in each slab's middle, and followed to the interface along any field there.", "check_against_measurements": {"summary": "The barriers were compared with published measurements on 249 pairs, whatever face was measured and with a pair's two barriers related by its measured gap, and were 0.45 eV off for electrons and 0.53 for holes (root mean square), with the largest misses on wide gaps. Their differences between two substrates under one metal beat predicting none, though for electrons only narrowly without the gaps of over 5 eV, but those between two metals on one substrate didn't: they were 0.44 eV off against 0.38, though 70% of those measured at 0.2 eV or more had the right sign. The works were compared with those of 62 pairs, mostly from liquid drops on ceramics or glass and then raised by 28% (the median by which the solid metals' calculated surface energies exceed their liquids' measured surface tensions), and were 0.76 J/m² too high on average, most of all on nitrides, SiC and diamond, and their differences were worse than predicting none (1.04 against 0.54 J/m²). The dipole is unchecked. Where two metals' barriers were calculated to differ by 0.65 eV or more, the measured difference was typically a third of that, so a ranking of metals is the calculation's, and may not hold in real contacts. The 25 electron barriers that were calculated at 0.6 eV or less, with 1.5 eV or more for holes, were 0.5 eV too low on average. About a fifth of the library was added after this comparison: most of its magnets, ordered alloys and semimetals, every crystal of over 24 atoms, and those with Pr, Nd or a noble gas. Eleven electron barriers with those metals, seven of them Cr's, were then 0.77 eV off, or 0.43 without Cr on BN, which was 2.2 eV too low. Three more were stopped unfinished.", "properties": {"electron barrier": {"bar": "missed, with an error in a change of substrate of 0.63 eV, against a bar of 0.40 and 1.31 for predicting no change", "least_change_taken_as_resolved": "0.65 eV"}, "hole barrier": {"bar": "missed, with an error in a change of substrate of 0.80 eV, against a bar of 0.40 and 1.71 for predicting no change", "least_change_taken_as_resolved": "0.8 eV"}}, "failed": {"a barrier's change between two metals on one substrate": "an error of 0.44 eV, against a bar of 0.40 and 0.38 for predicting no change", "work of separation": "an error in a change of 1.04 J/m², against a bar of 0.45 and 0.54 for predicting no change"}}, "known_limit": "Against measurements of liquid metals on crystals with a gap, this method's works of separation did worse than predicting no change. They are those of ideal, clean faces, and can be many times the measured ones, above all on diamond, SiC and nitrides.", "warnings": ["Nothing tests how far the two crystals would react in time, or whether this interface could be grown. Other faces, endings or oxygen contents can give very different values."], "caution": "Some of these results are doubtful; see the notes after them.", "substrate": {"formula": "BaAgP", "space_group": "P6_3/mmc", "lattice_lengths_A": [4.484, 4.484, 8.865], "face": "(10-10)", "cells_in_the_ending": 1, "outer_planes_before_relaxing": "Ag, P at 1.3 Å, Ba₂ at 2.6 Å", "on_the_relaxed_bare_face": "each element's outermost atom lies at a depth of 0.0 Å for Ag, 0.9 Å for P and 2.2 Å for Ba", "hse06_gap_eV": 0.73, "r2scan_rvv10_gap_without_spin_orbit_coupling_eV": 0.39, "spin_orbit_coupling_included": true, "bare_ionisation_energy_eV": 3.64, "bare_electron_affinity_eV": 2.91}, "film": {"formula": "PdTe", "space_group": "P6_3/mmc", "lattice_lengths_A": [4.17, 4.17, 5.708], "face": "(10-10)", "cells_in_the_ending": 1, "outer_planes_before_relaxing": "Te, Pd₂ at 1.2 Å, Te at 2.4 Å", "on_the_relaxed_bare_face": "each element's outermost atom lies at a depth of 0.0 Å for Te and 1.2 Å for Pd", "note": "The lattice lengths are the unstrained crystal's, and the bare levels the strained film's.", "bare_work_function_eV": 4.99}, "fit": "5 cells of PdTe(10-10) on 3 of BaAgP(10-10), with [2-423] along [1-21-3], in 119.2 Å² and 188 atoms; the film is strained by +4.4% and −4.1% in the plane and +0.5% along its normal", "values": {"electron_barrier_eV": 0.84, "hole_barrier_eV": -0.11, "work_of_separation_J_per_m2": 0.99, "shortest_distance_across_A": 2.36, "interface_dipole_eV": 1.24}, "standard_errors": {"electron_barrier_eV": 0.2, "hole_barrier_eV": 0.2, "interface_dipole_eV": 0.2}, "definitions": {"electron_barrier_eV": "The substrate's conduction edge less the Fermi level.", "hole_barrier_eV": "The Fermi level less the substrate's valence edge.", "work_of_separation_J_per_m2": "The energy to part the interface into two relaxed slabs, with the film still strained.", "shortest_distance_across_A": "The shortest distance between an atom of the substrate and one of the film.", "interface_dipole_eV": "How far joining raises the film's levels against the substrate's, from where a common vacuum level puts them.", "standard_errors": "Rough allowances for tied endings, a field in a slab, charge in r²SCAN's bands or a semimetal's gap on the k-mesh. They aren't statistical, and leave out the method's own error."}, "search": ["the learned potential PET-MAD, with D3's dispersion, relaxed 32 placings, and has a work of separation of 1.00 J/m² for this one", "BaAgP ends, before relaxing and in one cell of its face, in Ag, P at 1.3 Å, Ba₂ at 2.6 Å", "PdTe ends, before relaxing and in one cell of its face, in Te, Pd₂ at 1.2 Å, Te at 2.4 Å"], "other_endings": [], "bonding": "shortest distance across 2.36 Å (Pd–P, the film's atom first); contacts within 1.17 times their covalent radii and 0.7 Å of both atoms' shortest: Pd–P 0.8 per nm² at 2.36 Å, Te–P 1.7 per nm² at 2.62–2.64 Å, Pd–Ag 7.5 per nm² at 2.71–3.23 Å, Te–Ag 5.0 per nm² at 2.83–3.16 Å, Te–Ba 3.4 per nm² at 3.38–3.89 Å", "structure": {"cell_A": [[4.484, 8.865, 0.0], [-8.967, 8.865, 0.0], [0.0, 0.0, 51.2]], "symbols": "Ag P Ba Ba Ag P Ag P Ba Ba Ag P Ag P Ba Ba Ag P Ag P Ba Ba Ag P Ag P Ba Ba Ag P Ag P Ba Ba P Ag Ag P Ba Ba Ag P Ag P Ba Ba Ag P Ag P Ba Ba Ag P Ag P Ba Ba Ag P Ag P Ba Ba Ag P Ag P Ba Ba P Ag Ag P Ba Ba Ag P Ag P Ba Ba Ag P Ag P Ba Ba Ag P Ag P Ba Ba Ag P Ag P Ba Ba Ag P Ag P Ba Ba P Ag Te Pd Pd Te Te Pd Pd Te Te Pd Pd Te Te Pd Pd Te Te Pd Pd Te Te Pd Pd Te Te Pd Pd Te Te Pd Pd Te Te Pd Pd Te Te Pd Pd Te Te Pd Pd Te Te Pd Pd Te Te Pd Pd Te Te Pd Pd Te Te Pd Pd Te Te Pd Pd Te Te Pd Pd Te Te Pd Pd Te Te Pd Pd Te Te Pd Pd Te", "substrate_atoms": 108, "positions_from_the_learned_potential_A": [[-2.24, 15.51, 6.64], [-4.48, 15.51, 7.6], [-2.24, 8.9, 8.92], [-2.24, 13.27, 8.92], [-4.49, 6.65, 10.18], [0.0, 11.08, 10.14], [-2.24, 11.08, 11.49], [-6.73, 6.65, 11.45], [-4.48, 8.86, 12.77], [-4.48, 13.3, 12.77], [-2.24, 15.51, 14.07], [-2.24, 11.08, 14.07], [-4.48, 11.08, 15.36], [-4.48, 15.51, 15.36], [-2.24, 8.86, 16.65], [-2.24, 13.3, 16.65], [-4.48, 6.65, 17.95], [-0.0, 11.08, 17.95], [-2.24, 11.08, 19.24], [-6.73, 6.65, 19.24], [-4.48, 8.86, 20.54], [-4.48, 13.3, 20.54], [-2.24, 15.51, 21.83], [-2.24, 11.08, 21.83], [-4.48, 11.08, 23.13], [-4.48, 15.51, 23.13], [-2.24, 8.86, 24.42], [-2.24, 13.3, 24.42], [-4.47, 6.64, 25.7], [0.01, 11.11, 25.72], [-2.26, 11.1, 26.89], [-6.73, 6.71, 26.9], [-4.4, 8.71, 28.42], [-4.5, 13.27, 28.37], [-2.32, 11.05, 29.35], [-4.09, 10.8, 31.05], [2.24, 6.65, 6.64], [0.0, 6.65, 7.6], [-6.72, 8.9, 8.92], [-6.73, 13.27, 8.92], [-4.49, 15.51, 10.18], [-4.48, 11.08, 10.14], [-6.72, 11.08, 11.49], [2.24, 6.65, 11.45], [-8.97, 8.86, 12.77], [0.0, 4.43, 12.77], [2.24, 6.65, 14.07], [-6.73, 11.08, 14.07], [0.0, 2.22, 15.36], [0.0, 6.65, 15.36], [-6.73, 8.86, 16.65], [-6.73, 13.3, 16.65], [-4.48, 15.51, 17.95], [-4.48, 11.08, 17.95], [-6.73, 11.08, 19.24], [2.24, 6.65, 19.24], [-8.97, 8.86, 20.54], [0.0, 4.43, 20.54], [2.24, 6.65, 21.83], [-6.73, 11.08, 21.83], [0.0, 2.22, 23.13], [0.0, 6.65, 23.13], [-6.73, 8.86, 24.42], [-6.73, 13.3, 24.42], [-4.5, 15.52, 25.73], [-4.51, 11.07, 25.71], [-6.74, 11.04, 27.02], [2.24, 6.66, 26.99], [-4.43, 17.52, 28.54], [-0.03, 4.51, 28.41], [-6.48, 10.82, 29.59], [-2.31, 4.29, 30.96], [-2.24, 6.65, 6.64], [-4.48, 6.65, 7.6], [2.25, 8.9, 8.92], [-2.24, 4.4, 8.92], [-0.0, 6.65, 10.18], [0.0, 2.22, 10.14], [-2.24, 2.22, 11.49], [-2.24, 6.65, 11.45], [0.0, 8.86, 12.77], [-4.48, 4.43, 12.77], [-2.24, 6.65, 14.07], [2.24, 11.08, 14.07], [0.0, 11.08, 15.36], [-4.48, 6.65, 15.36], [2.24, 8.86, 16.65], [-2.24, 4.43, 16.65], [-0.0, 6.65, 17.95], [-0.0, 2.22, 17.95], [-2.24, 2.22, 19.24], [-2.24, 6.65, 19.24], [0.0, 8.86, 20.54], [-4.48, 4.43, 20.54], [-2.24, 6.65, 21.83], [2.24, 11.08, 21.83], [0.0, 11.08, 23.13], [-4.48, 6.65, 23.13], [2.24, 8.86, 24.42], [-2.24, 4.43, 24.42], [0.01, 6.62, 25.7], [0.01, 2.24, 25.77], [-2.22, 2.23, 26.96], [-2.23, 6.62, 26.96], [-0.08, 8.85, 28.25], [-4.71, 4.68, 28.49], [2.04, 11.19, 29.45], [-0.34, 11.25, 30.75], [-2.88, 10.33, 44.56], [-4.02, 8.16, 43.33], [-5.34, 10.74, 43.33], [1.15, 2.36, 42.29], [-4.68, 9.45, 40.94], [-2.21, 8.99, 39.78], [-3.57, 11.68, 39.78], [-6.03, 12.11, 38.56], [-2.89, 10.34, 37.39], [-4.05, 8.14, 36.15], [-5.26, 10.79, 36.01], [-7.69, 11.15, 34.77], [-4.67, 9.52, 33.6], [-2.24, 9.03, 32.54], [-2.75, 12.91, 32.4], [-6.76, 13.0, 30.98], [3.39, 6.79, 44.56], [2.26, 4.61, 43.33], [0.94, 7.19, 43.33], [-1.54, 7.67, 42.29], [1.6, 5.9, 40.94], [-4.9, 14.31, 39.78], [2.71, 8.13, 39.78], [0.25, 8.56, 38.56], [3.39, 6.79, 37.39], [-6.68, 13.38, 36.1], [0.91, 7.22, 36.19], [-1.6, 7.72, 35.02], [1.51, 5.86, 33.8], [-5.08, 14.5, 32.47], [2.64, 8.14, 32.69], [0.24, 8.29, 31.52], [0.7, 12.11, 44.56], [-0.43, 9.93, 43.33], [-1.75, 12.51, 43.33], [-4.23, 12.99, 42.29], [-1.09, 11.22, 40.94], [1.38, 10.77, 39.78], [-4.47, 4.59, 39.78], [-2.44, 13.88, 38.56], [0.7, 12.11, 37.39], [-0.44, 9.91, 36.23], [-1.76, 12.57, 36.18], [-4.17, 13.03, 34.75], [-1.2, 11.26, 33.71], [1.3, 10.7, 32.83], [-4.53, 4.61, 32.67], [-2.96, 15.01, 30.78], [-6.47, 8.56, 44.56], [-3.12, 15.25, 43.33], [0.05, 0.1, 43.33], [2.05, 9.45, 42.29], [-3.78, 16.54, 40.94], [-5.8, 7.22, 39.78], [-7.16, 9.91, 39.78], [-0.64, 1.47, 38.56], [-6.47, 8.56, 37.39], [-3.19, 15.21, 36.09], [-8.86, 9.05, 36.12], [2.05, 9.45, 35.12], [-3.86, 16.6, 33.72], [-6.0, 7.63, 32.39], [-6.76, 10.49, 32.01], [-0.86, 1.46, 31.37], [-0.19, 5.02, 44.56], [-1.33, 2.84, 43.33], [-2.65, 5.42, 43.33], [-5.13, 5.9, 42.29], [-1.99, 4.13, 40.94], [0.48, 3.67, 39.78], [-0.88, 6.36, 39.78], [-3.34, 6.79, 38.56], [-0.2, 5.02, 37.39], [-1.22, 2.79, 36.22], [-2.72, 5.51, 36.24], [-5.21, 5.94, 34.96], [-2.13, 4.12, 33.95], [0.13, 3.7, 32.56], [-1.08, 6.27, 32.67], [-3.57, 6.86, 31.31]], "relaxed_positions_A": [[-2.24, 15.51, 6.64], [-4.48, 15.51, 7.6], [-2.24, 8.9, 8.92], [-2.24, 13.27, 8.92], [-4.49, 6.65, 10.18], [0.0, 11.08, 10.14], [-2.24, 11.08, 11.49], [-6.73, 6.65, 11.45], [-4.48, 8.86, 12.77], [-4.48, 13.3, 12.77], [-2.24, 15.51, 14.07], [-2.24, 11.08, 14.07], [-4.48, 11.08, 15.36], [-4.48, 15.51, 15.36], [-2.24, 8.86, 16.65], [-2.24, 13.3, 16.65], [-4.48, 6.65, 17.95], [0.0, 11.08, 17.95], [-2.24, 11.08, 19.24], [-6.73, 6.65, 19.24], [-4.48, 8.86, 20.54], [-4.48, 13.3, 20.54], [-2.24, 15.51, 21.83], [-2.24, 11.08, 21.83], [-4.48, 11.08, 23.13], [-4.48, 15.51, 23.13], [-2.24, 8.86, 24.42], [-2.24, 13.3, 24.42], [-4.47, 6.67, 25.71], [0.03, 11.1, 25.72], [-2.26, 11.09, 26.83], [-6.75, 6.71, 26.92], [-4.48, 8.76, 28.52], [-4.52, 13.24, 28.38], [-2.25, 11.07, 29.26], [-3.67, 10.87, 31.2], [2.24, 6.65, 6.64], [0.0, 6.65, 7.6], [-6.72, 8.9, 8.92], [-6.73, 13.27, 8.92], [-4.49, 15.51, 10.18], [-4.48, 11.08, 10.14], [-6.72, 11.08, 11.49], [2.24, 6.65, 11.45], [-8.97, 8.86, 12.77], [0.0, 4.43, 12.77], [2.24, 6.65, 14.07], [-6.73, 11.08, 14.07], [0.0, 2.22, 15.36], [0.0, 6.65, 15.36], [-6.73, 8.86, 16.65], [-6.73, 13.3, 16.65], [-4.48, 15.51, 17.95], [-4.48, 11.08, 17.95], [-6.73, 11.08, 19.24], [2.24, 6.65, 19.24], [-8.97, 8.86, 20.54], [0.0, 4.43, 20.54], [2.24, 6.65, 21.83], [-6.73, 11.08, 21.83], [0.0, 2.22, 23.13], [0.0, 6.65, 23.13], [-6.73, 8.86, 24.42], [-6.73, 13.3, 24.42], [-4.51, 15.51, 25.73], [-4.5, 11.07, 25.67], [-6.72, 11.04, 26.88], [2.22, 6.62, 27.0], [-4.53, 17.46, 28.57], [0.05, 4.51, 28.49], [-6.91, 10.81, 29.34], [-2.28, 4.3, 30.96], [-2.24, 6.65, 6.64], [-4.48, 6.65, 7.6], [2.25, 8.9, 8.92], [-2.24, 4.4, 8.92], [-0.0, 6.65, 10.18], [0.0, 2.22, 10.14], [-2.24, 2.22, 11.49], [-2.24, 6.65, 11.45], [0.0, 8.86, 12.77], [-4.48, 4.43, 12.77], [-2.24, 6.65, 14.07], [2.24, 11.08, 14.07], [0.0, 11.08, 15.36], [-4.48, 6.65, 15.36], [2.24, 8.86, 16.65], [-2.24, 4.43, 16.65], [0.0, 6.65, 17.95], [0.0, 2.22, 17.95], [-2.24, 2.22, 19.24], [-2.24, 6.65, 19.24], [0.0, 8.86, 20.54], [-4.48, 4.43, 20.54], [-2.24, 6.65, 21.83], [2.24, 11.08, 21.83], [0.0, 11.08, 23.13], [-4.48, 6.65, 23.13], [2.24, 8.86, 24.42], [-2.24, 4.43, 24.42], [-0.0, 6.6, 25.71], [-0.01, 2.22, 25.74], [-2.23, 2.24, 27.0], [-2.25, 6.61, 26.97], [-0.09, 8.8, 28.23], [-4.69, 4.72, 28.47], [2.04, 11.15, 29.51], [-0.31, 11.25, 30.75], [-2.9, 10.36, 44.63], [-4.04, 8.18, 43.4], [-5.36, 10.76, 43.39], [1.13, 2.38, 42.35], [-4.7, 9.47, 41.01], [-2.23, 9.01, 39.85], [-3.59, 11.7, 39.85], [-6.05, 12.13, 38.63], [-2.91, 10.36, 37.46], [-4.06, 8.17, 36.23], [-5.31, 10.8, 36.0], [-7.83, 11.26, 34.96], [-4.7, 9.52, 33.63], [-2.22, 8.96, 32.69], [-2.66, 13.07, 32.54], [-6.58, 12.74, 31.12], [3.37, 6.81, 44.63], [2.24, 4.63, 43.4], [0.92, 7.21, 43.39], [-1.56, 7.69, 42.35], [1.58, 5.92, 41.01], [-4.92, 14.33, 39.85], [2.69, 8.16, 39.85], [0.23, 8.58, 38.63], [3.37, 6.81, 37.46], [-6.7, 13.44, 36.19], [0.9, 7.22, 36.23], [-1.58, 7.71, 35.1], [1.53, 5.91, 33.83], [-5.02, 14.5, 32.61], [2.66, 8.18, 32.73], [0.26, 8.33, 31.56], [0.68, 12.13, 44.63], [-0.45, 9.95, 43.4], [-1.77, 12.53, 43.39], [-4.25, 13.01, 42.35], [-1.11, 11.24, 41.01], [1.36, 10.79, 39.85], [-4.49, 4.61, 39.85], [-2.46, 13.9, 38.63], [0.68, 12.13, 37.46], [-0.45, 9.92, 36.29], [-1.77, 12.59, 36.21], [-4.22, 13.06, 34.84], [-1.21, 11.25, 33.77], [1.28, 10.74, 32.88], [-4.44, 4.63, 32.74], [-2.96, 15.06, 30.78], [-6.49, 8.58, 44.63], [-3.14, 15.27, 43.4], [0.03, 0.12, 43.39], [2.03, 9.47, 42.35], [-3.8, 16.56, 41.01], [-5.82, 7.24, 39.85], [-7.18, 9.93, 39.85], [-0.66, 1.49, 38.63], [-6.49, 8.58, 37.46], [-3.2, 15.23, 36.18], [-8.9, 9.06, 36.25], [2.05, 9.44, 35.17], [-3.83, 16.66, 33.8], [-5.94, 7.48, 32.52], [-6.27, 10.1, 31.49], [-0.86, 1.52, 31.45], [-0.21, 5.04, 44.63], [-1.35, 2.86, 43.4], [-2.67, 5.44, 43.39], [-5.15, 5.92, 42.35], [-2.01, 4.15, 41.01], [0.46, 3.69, 39.85], [-0.9, 6.38, 39.85], [-3.36, 6.81, 38.63], [-0.22, 5.04, 37.46], [-1.29, 2.83, 36.29], [-2.73, 5.52, 36.28], [-5.22, 5.98, 35.01], [-2.07, 4.11, 33.98], [0.21, 3.72, 32.62], [-1.03, 6.26, 32.73], [-3.47, 6.84, 31.33]], "largest_force_eV_per_A": 0.052}, "notes_on_the_results": {"warnings": ["The Fermi level has reached r²SCAN's own valence band, whose carriers hold it back, so the barriers are less sure. The edges are read just behind the relaxed atoms.", "A negative barrier's size isn't reliable, since the edges were corrected after the charge had settled, and the k-mesh misses the band's extremum. It means that there is little or no barrier, and that the other is about the gap.", "The joined cell has rearranged, moving an atom of Ag in BaAgP by 3.1 Å and an atom of Pd in PdTe by 1.7 Å, and another search could end elsewhere.", "The crystals have begun to react or mix, and the values include that. These atoms have lost at least half of their shortest bonds to their own crystal, and are bonded to the other: 2 Ag of BaAgP (from P to Pd) and 1 P of BaAgP (from Ag to Pd)."]}, "run_times": ["structure search with the learned potential PET-MAD and D3 (188 atoms): 485 s on 16 vCPUs (AMD EPYC).", "r²SCAN+rVV10 potentials and edges of a bulk crystal in our DFT code (6 atoms): 8 s on 16 vCPUs (AMD EPYC).", "HSE06 band edges of a bulk crystal in our DFT code (6 atoms): 8 s on 16 vCPUs (AMD EPYC).", "r²SCAN+rVV10 relaxation of a slab in our DFT code, 3 runs (80 to 188 atoms): 128 to 2,044 s each on 16 vCPUs (AMD EPYC).", "r²SCAN+rVV10 single point of a slab in our DFT code (188 atoms): 597 s on 60 vCPUs (AMD EPYC).", "r²SCAN+rVV10 single point of a slab in our DFT code, 2 runs (80 to 108 atoms): 189 to 254 s each on 16 vCPUs (AMD EPYC)."]}